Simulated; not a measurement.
{"formula": "VAt2", "space_group": "P-3m1", "property": "altermagnetism and spin splitting", "method": {"name": "r²SCAN+rVV10", "program": "dft", "known_error": "Its classing of a given order agreed with a second analysis for all 137 antiferromagnets in our tests, so it is as sure as the calculated order and structure."}, "notes": ["These values belong to the calculated collinear order, which may well not be the real one, and another order would have others.", "The values leave out spin–orbit coupling.", "The remaining notes are on the crystal's structure and ground state.", "Nearly all the compounds of At from which the hull is built are copies of like elements' compounds, so a missing competing phase is likelier than usual.", "Spin–orbit coupling, left out unless a result names it, is strong in At. In our r²SCAN tests it raised four astatides' formation energies by 0.2 eV per At atom, lowered KAtF₄'s by as much, and narrowed the astatides' gaps by up to 0.9 eV.", "Without a U, the gap in r²SCAN+rVV10 of a compound with moments on an open d shell can be several times too narrow.", "With spin–orbit coupling a gap in r²SCAN+rVV10 is usually too narrow, so it needn't be nearer the real one than the gap without.", "r²SCAN+rVV10 can choose the wrong magnetic order, or give one to a crystal that really has none."], "caution": "The crystal's structure or ground state is in some doubt; see the notes after the results.", "values": {"is_altermagnet": false, "largest_spin_moment_within_a_sphere_μB": 2.72}, "structure": {"cell": {"a": 4.177, "c": 6.929}, "sites": [["V", "1a", 0, 0, 0], ["At", "2d", "1/3", "2/3", 0.2427]], "relaxed_in": "r²SCAN+rVV10", "starting_structure": "a guess, made by putting other elements into another crystal's structure, with its cell estimated from like compounds, by learned potentials and a fit to DFT's volumes"}, "ground_state": {"method": "r²SCAN+rVV10", "program": "dft", "energy_above_hull_meV_per_atom": 0, "magnetic_order": "antiferromagnetic", "kind_of_order_is_decided_in_this_method": false}, "notes_on_the_results": {"notes": ["In the calculated order, spins are opposed in 1/3 of the V–V pairs at 4.18 Å. The real crystal's pattern can be another.", "It isn't an altermagnet, since a translation takes one spin's atoms to the other's, which makes the two spins' bands the same at every k-point. None of the orders that were searched is one.", "The remaining notes are on the crystal's structure and ground state.", "In its magnetic order, a distortion strains the crystal by up to 0.6% and shifts atoms by up to 0.03 Å, which is averaged out in the structure that is given."]}}